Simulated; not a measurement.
{"formula": "V2CTe2", "space_group": "P-3m1", "property": "plasma frequency and Fermi velocity", "method": {"name": "r²SCAN+rVV10", "program": "The DFT code and BoltzTraP2 26.3.1", "known_error": "In our tests on 28 metals, its plasma frequencies missed the measured ones by 13% in the median and were mostly too high, most of all in the magnets Fe and FeSn, at 1.7 and 2.6 times the measured."}, "notes": ["BoltzTraP2 interpolated the bands from 1974 irreducible k-points. The sums over the Fermi surface are at 300 K, without spin–orbit coupling. The plasma frequency is Drude's, unscreened. All electrons are taken to have one mean free path λ, which isn't calculated. Correlations that make electrons heavier are left out."], "structure": {"cell": {"a": 3.247, "c": 9.541}, "sites": [["V", "2d", "1/3", "2/3", 0.1037], ["C", "1a", 0, 0, 0], ["Te", "2d", "1/3", "2/3", 0.6919]], "relaxed_in": "r²SCAN+rVV10", "starting_structure": "a guess, made by putting other elements into a known structure and scaling its cell"}, "values": {"plasma_frequency_eV": 2.28, "rms_fermi_velocity_1e5_m_per_s": 3.33, "resistivity_times_mean_free_path_1e-16_ohm_m2": 34.0, "lowest_plasma_frequency_eV": 0.81, "highest_plasma_frequency_eV": 2.74, "resistivity_times_mean_free_path_along_best_axis_1e-16_ohm_m2": 23.9, "resistivity_times_mean_free_path_along_worst_axis_1e-16_ohm_m2": 225}, "ground_state": {"method": "r²SCAN+rVV10", "program": "dft", "energy_above_hull_meV_per_atom": 150, "magnetic_order": "none"}, "notes_on_the_results": {"notes": ["The plasma frequency is 2.74 eV in the ab plane and 0.81 along c, with a root mean square of 2.28. On their own k-mesh, these sums have 0.31 states per eV and atom at the Fermi level.", "The resistivity times λ is 23.9 × 10⁻¹⁶ Ω m² in the ab plane and 225 along c, with a harmonic mean of 34.0."]}, "run_times": {"this_property": ["r²SCAN+rVV10 single point with band energies, 2 runs (5 atoms, 576 k-points): 16 s (bands at 104 k-points) and 16 s (bands at 275 k-points) on 4 vCPUs (AMD EPYC).", "r²SCAN+rVV10 single point with band energies, 5 runs (5 atoms, 576 k-points): from 6 s (bands at 320 k-points) to 16 s (bands at 1,974 k-points) on 16 vCPUs (AMD EPYC), summing to 49 s.", "BoltzTraP2, band interpolation and Boltzmann transport, 4 runs (5 atoms, 5 bands): from 4 s (275 irreducible k-points) to 33 s (1,974 irreducible k-points) on 4 vCPUs (AMD EPYC), summing to 47 s.", "Together these used 18 vCPU-minutes."]}}